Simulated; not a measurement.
{"material": "P4₂/m PdS(110) on F-43m Li₂AgSb(110)", "family": "junctions of semiconductors and insulators", "design": {"substrate": "Li2AgSb", "film": "PdS", "fit": 1}, "method": "One abrupt interface between two stoichiometric slabs in vacuum, at 0 K, with the film strained to the substrate. Indices are on the axes of each space group's standard setting. Each crystal was relaxed beforehand in r²SCAN+rVV10 in VASP. The learned potential PET-MAD ranked its faces and endings, and with D3 chose the arrangement, and but for magnetic metals and some other magnets set the film's thinning and inner displacements and each slab's far face, which DFT holds as they are. r²SCAN+rVV10 in our DFT code (PAW, 480 eV, dipole correction) relaxed up to 6 Å on each side of the interface, and the same atoms of each slab alone, for up to three pairs of endings. The values are those of the pair with the highest work of separation less the cost of its two cuts, which is the potential's less what the bare slabs gain in DFT. Band edges are those of the unstrained bulk crystals in HSE06, plus any spin–orbit shift from r²SCAN in VASP, lined up by the atoms' potentials in each slab's middle, and followed to the interface along any field there.", "check_against_measurements": {"summary": "The valence offsets were compared with published measurements on 103 pairs, whatever face was measured, and the conduction offsets on 40, many of them derived from measured gaps. They were 0.91 and 0.93 eV off (root mean square). Half of the valence offsets were within 0.38 eV, but 19 missed by over 1 eV, and the worst by 3.9 eV. Sorted afterwards, those with a face that is said to be made neutral by a partly filled plane, or with a warning of a field, did no better than predicting no change, and those with a gap of over 6 eV were about 1.2 eV off. The work and the dipole are unchecked. About a fifth of the library was added after this comparison: most of its magnets, ordered alloys and semimetals, every crystal of over 24 atoms, and those with Pr, Nd or a noble gas.", "properties": {"valence offset": {"bar": "missed, with a mean error in a change of 0.92 eV, against a bar of 0.35 and 1.76 for predicting no change", "least_change_taken_as_resolved": "0.95 eV"}, "conduction offset": {"bar": "missed, with a mean error in a change of 0.70 eV, against a bar of 0.35 and 1.42 for predicting no change", "least_change_taken_as_resolved": "0.95 eV"}}}, "known_limit": "Our DFT code often warns that a k-mesh, which is shifted off Γ, lacks the crystal's symmetry. For 107 bulk crystals with that warning, the HSE06 gaps were within 0.1 eV of VASP's. Its effect on the slabs is untested.", "warnings": ["Nothing tests how far the two crystals would react in time, or whether this interface could be grown. Other faces, endings or oxygen contents can give very different values."], "caution": "Some of these results are doubtful; see the notes after them.", "substrate": {"formula": "Li2AgSb", "space_group": "F-43m", "lattice_lengths_A": [6.583, 6.583, 6.583], "face": "(110)", "cells_in_the_ending": 1, "outer_planes_before_relaxing": "Li₂AgSb, Li₂AgSb at 2.3 Å", "on_the_relaxed_bare_face": "each element's outermost atom lies at a depth of 0.0 Å for Sb, 0.1 Å for Li and 0.5 Å for Ag", "hse06_gap_eV": 0.67, "r2scan_rvv10_gap_without_spin_orbit_coupling_eV": 0.7, "spin_orbit_coupling_included": true, "bare_ionisation_energy_eV": 3.8, "bare_electron_affinity_eV": 3.13}, "film": {"formula": "PdS", "space_group": "P4_2/m", "lattice_lengths_A": [6.448, 6.448, 6.615], "face": "(110)", "cells_in_the_ending": 1, "outer_planes_before_relaxing": "PdS₂, Pd₂ at 1.2 Å, S₂ at 1.8 Å, Pd₂ at 2.3 Å (the cut goes through a plane of Pd₂S₄, and leaves it partly filled, with PdS₂)", "on_the_relaxed_bare_face": "each element's outermost atom lies at a depth of 0.0 Å for S and 0.4 Å for Pd", "note": "The lattice lengths are the unstrained crystal's, and the bare levels the strained film's.", "hse06_gap_eV": 0.88, "r2scan_rvv10_gap_without_spin_orbit_coupling_eV": 0.17, "spin_orbit_coupling_included": true, "bare_ionisation_energy_eV": 6.79, "bare_electron_affinity_eV": 5.91}, "fit": "1 cell of PdS(110) on 2 of Li₂AgSb(110), with [001] along [001], in 61.3 Å² and 160 atoms; the film is strained by +2.1% and −0.5% in the plane and −0.8% along its normal", "values": {"valence_offset_eV": -1.25, "conduction_offset_eV": -1.04, "work_of_separation_J_per_m2": 1.26, "shortest_distance_across_A": 2.39, "interface_dipole_eV": 1.74, "alignment": "a broken gap (type III), with the lower conduction edge in PdS and the higher valence edge in Li₂AgSb"}, "standard_errors": {"valence_offset_eV": 0.2, "conduction_offset_eV": 0.2, "interface_dipole_eV": 0.2}, "definitions": {"valence_offset_eV": "The film's valence edge less the substrate's.", "conduction_offset_eV": "The film's conduction edge less the substrate's.", "work_of_separation_J_per_m2": "The energy to part the interface into two relaxed slabs, with the film still strained.", "shortest_distance_across_A": "The shortest distance between an atom of the substrate and one of the film.", "interface_dipole_eV": "How far joining raises the film's levels against the substrate's, from where a common vacuum level puts them.", "standard_errors": "Rough allowances for tied endings, a field in a slab, charge in r²SCAN's bands or a semimetal's gap on the k-mesh. They aren't statistical, and leave out the method's own error."}, "search": ["the learned potential PET-MAD, with D3's dispersion, relaxed 32 placings, and has a work of separation of 1.41 J/m² for this one", "Li₂AgSb ends, before relaxing and in one cell of its face, in Li₂AgSb, Li₂AgSb at 2.3 Å", "PdS ends, before relaxing and in one cell of its face, in PdS₂, Pd₂ at 1.2 Å, S₂ at 1.8 Å, Pd₂ at 2.3 Å (the cut goes through a plane of Pd₂S₄, and leaves it partly filled, with PdS₂)"], "other_endings": [], "bonding": "shortest distance across 2.39 Å (S–Li, the film's atom first); contacts within 1.17 times their covalent radii and 0.7 Å of both atoms' shortest: S–Li 11.4 per nm² at 2.39–2.69 Å, S–Sb 1.6 per nm² at 2.49 Å, Pd–Li 11.4 per nm² at 2.54–2.94 Å, S–Ag 1.6 per nm² at 2.55 Å, Pd–Ag 1.6 per nm² at 2.60 Å, Pd–Sb 3.3 per nm² at 2.80–2.83 Å", "structure": {"cell_A": [[0.0, 6.583, 0.0], [-9.31, 0.0, 0.0], [0.0, 0.0, 60.48]], "symbols": "Li Li Ag Sb Li Li Ag Sb Li Li Ag Sb Li Li Ag Sb Li Li Ag Sb Li Li Ag Sb Li Li Ag Sb Li Li Ag Sb Li Li Ag Sb Li Li Ag Sb Li Li Ag Sb Li Li Ag Sb Li Li Ag Sb Li Li Ag Sb Li Li Ag Sb Li Li Ag Sb Li Li Ag Sb Li Li Ag Sb Li Li Ag Sb Li Li Ag Sb Pd S S Pd Pd S S Pd Pd S S Pd Pd S S Pd Pd S S Pd Pd S S Pd Pd S S Pd Pd S S Pd Pd S S Pd Pd S S Pd Pd S S Pd Pd S S Pd Pd S S Pd Pd S S Pd Pd S S Pd Pd S S Pd Pd S S Pd Pd S S Pd Pd S S Pd Pd S S Pd", "substrate_atoms": 80, "positions_from_the_learned_potential_A": [[-2.33, 3.53, 7.71], [-4.65, 1.51, 7.95], [-2.33, 6.36, 8.05], [-4.65, 4.94, 7.61], [-4.65, 6.46, 10.06], [-2.33, 4.83, 10.2], [-4.66, 3.37, 10.04], [-2.33, 1.7, 10.03], [-2.33, 3.29, 12.4], [-4.65, 1.65, 12.4], [-2.33, 0.0, 12.4], [-4.65, 4.94, 12.4], [-4.65, 6.58, 14.73], [-2.33, 4.94, 14.73], [-4.65, 3.29, 14.73], [-2.33, 1.65, 14.73], [-2.33, 3.29, 17.06], [-4.65, 1.65, 17.06], [-2.33, 0.0, 17.06], [-4.65, 4.94, 17.06], [-4.65, 0.0, 19.38], [-2.33, 4.94, 19.38], [-4.65, 3.29, 19.38], [-2.33, 1.65, 19.38], [-2.33, 3.29, 21.71], [-4.65, 1.65, 21.71], [-2.33, 0.0, 21.71], [-4.65, 4.94, 21.71], [-4.65, 0.0, 24.04], [-2.33, 4.94, 24.04], [-4.65, 3.29, 24.04], [-2.33, 1.65, 24.04], [-2.24, 3.31, 26.46], [-4.53, 1.45, 26.53], [-2.33, 6.52, 26.4], [-4.71, 5.02, 26.23], [-4.35, 5.66, 30.76], [-1.87, 3.62, 30.63], [-4.14, 3.61, 28.33], [-2.46, 1.46, 28.82], [-6.98, 3.53, 7.71], [-9.31, 1.51, 7.95], [-6.98, 6.36, 8.05], [-9.31, 4.94, 7.61], [-9.31, 6.46, 10.06], [-6.98, 4.83, 10.2], [-0.0, 3.37, 10.04], [-6.98, 1.7, 10.03], [-6.98, 3.29, 12.4], [0.0, 1.65, 12.4], [-6.98, 0.0, 12.4], [0.0, 4.94, 12.4], [0.0, 6.58, 14.73], [-6.98, 4.94, 14.73], [0.0, 3.29, 14.73], [-6.98, 1.65, 14.73], [-6.98, 3.29, 17.06], [0.0, 1.65, 17.06], [-6.98, 0.0, 17.06], [0.0, 4.94, 17.06], [0.0, 0.0, 19.38], [-6.98, 4.94, 19.38], [0.0, 3.29, 19.38], [-6.98, 1.65, 19.38], [-6.98, 3.29, 21.71], [0.0, 1.65, 21.71], [-6.98, 0.0, 21.71], [0.0, 4.94, 21.71], [0.0, 0.0, 24.04], [-6.98, 4.94, 24.04], [0.0, 3.29, 24.04], [-6.98, 1.65, 24.04], [-7.03, 3.28, 26.34], [-0.02, 1.43, 26.32], [-6.97, 0.06, 26.47], [-9.28, 5.0, 26.32], [-0.51, 6.0, 29.09], [-7.0, 4.67, 28.86], [-0.12, 3.08, 28.32], [-6.66, 1.73, 28.71], [-6.39, 5.48, 51.88], [-7.71, 3.91, 52.87], [-7.7, 0.48, 52.86], [-9.21, 5.49, 51.83], [-6.9, 2.2, 51.5], [-1.24, 0.69, 51.25], [-1.24, 3.71, 51.25], [-3.39, 3.92, 50.54], [-3.39, 0.46, 50.54], [-5.7, 3.8, 50.18], [-5.7, 0.59, 50.19], [-0.14, 2.2, 49.82], [-7.11, 5.49, 49.29], [-8.68, 0.44, 48.43], [-8.68, 3.96, 48.43], [-1.12, 5.49, 48.41], [-5.83, 2.19, 48.42], [-2.89, 4.0, 48.32], [-2.89, 0.4, 48.32], [-4.45, 5.49, 47.37], [-2.17, 2.2, 47.09], [-5.81, 0.67, 46.65], [-5.81, 3.72, 46.65], [-8.12, 3.85, 46.14], [-8.12, 0.54, 46.14], [-1.12, 3.72, 45.63], [-1.12, 0.68, 45.62], [-4.76, 2.2, 45.19], [-2.48, 5.5, 44.91], [-4.0, 0.41, 43.9], [-4.0, 3.99, 43.9], [-5.79, 5.49, 43.88], [-1.14, 2.2, 43.88], [-7.58, 3.99, 43.86], [-7.58, 0.4, 43.86], [-9.1, 5.49, 42.85], [-6.82, 2.2, 42.57], [-1.15, 0.67, 42.13], [-1.15, 3.72, 42.13], [-3.46, 3.85, 41.62], [-3.47, 0.54, 41.62], [-5.77, 3.72, 41.1], [-5.78, 0.68, 41.1], [-0.1, 2.2, 40.67], [-7.14, 5.5, 40.39], [-8.66, 0.41, 39.37], [-8.66, 3.99, 39.38], [-1.14, 5.49, 39.35], [-5.79, 2.2, 39.35], [-2.92, 3.99, 39.33], [-2.92, 0.4, 39.33], [-4.45, 5.49, 38.32], [-2.17, 2.2, 38.04], [-5.81, 0.67, 37.6], [-5.81, 3.72, 37.6], [-8.12, 3.85, 37.09], [-8.12, 0.54, 37.09], [-1.12, 3.72, 36.58], [-1.12, 0.68, 36.57], [-4.76, 2.2, 36.14], [-2.48, 5.49, 35.92], [-3.98, 0.4, 34.91], [-4.02, 4.02, 34.93], [-5.79, 5.51, 34.83], [-1.13, 2.2, 34.82], [-7.57, 4.0, 34.79], [-7.56, 0.44, 34.79], [-9.08, 5.52, 33.8], [-6.79, 2.24, 33.47], [-1.08, 0.69, 33.03], [-1.22, 3.78, 33.11], [-3.54, 3.78, 32.64], [-3.38, 0.68, 32.68], [-5.73, 3.75, 31.93], [-5.59, 0.73, 32.09], [-9.29, 2.33, 31.74], [-7.05, 5.64, 31.35], [-8.29, 0.77, 30.31], [-8.79, 4.26, 30.49], [-4.57, 2.15, 30.46]], "relaxed_positions_A": [[-2.33, 3.53, 7.71], [-4.65, 1.51, 7.95], [-2.33, 6.36, 8.05], [-4.65, 4.94, 7.61], [-4.65, 6.46, 10.06], [-2.33, 4.83, 10.2], [-4.66, 3.37, 10.04], [-2.33, 1.7, 10.03], [-2.33, 3.29, 12.4], [-4.65, 1.65, 12.4], [-2.33, 0.0, 12.4], [-4.65, 4.94, 12.4], [-4.65, 6.58, 14.73], [-2.33, 4.94, 14.73], [-4.65, 3.29, 14.73], [-2.33, 1.65, 14.73], [-2.33, 3.29, 17.06], [-4.65, 1.65, 17.06], [-2.33, 0.0, 17.06], [-4.65, 4.94, 17.06], [-4.65, 0.0, 19.38], [-2.33, 4.94, 19.38], [-4.65, 3.29, 19.38], [-2.33, 1.65, 19.38], [-2.33, 3.29, 21.71], [-4.65, 1.65, 21.71], [-2.33, 0.0, 21.71], [-4.65, 4.94, 21.71], [-4.65, 0.0, 24.04], [-2.33, 4.94, 24.04], [-4.65, 3.29, 24.04], [-2.33, 1.65, 24.04], [-2.28, 3.38, 26.5], [-4.51, 1.46, 26.53], [-2.34, 6.46, 26.36], [-4.73, 5.02, 26.22], [-4.35, 5.65, 30.71], [-1.9, 3.45, 30.67], [-4.26, 3.64, 28.36], [-2.51, 1.49, 28.72], [-6.98, 3.53, 7.71], [-9.31, 1.51, 7.95], [-6.98, 6.36, 8.05], [-9.31, 4.94, 7.61], [-9.31, 6.46, 10.06], [-6.98, 4.83, 10.2], [-0.0, 3.37, 10.04], [-6.98, 1.7, 10.03], [-6.98, 3.29, 12.4], [0.0, 1.65, 12.4], [-6.98, 0.0, 12.4], [0.0, 4.94, 12.4], [0.0, 6.58, 14.73], [-6.98, 4.94, 14.73], [0.0, 3.29, 14.73], [-6.98, 1.65, 14.73], [-6.98, 3.29, 17.06], [0.0, 1.65, 17.06], [-6.98, 0.0, 17.06], [0.0, 4.94, 17.06], [0.0, 0.0, 19.38], [-6.98, 4.94, 19.38], [0.0, 3.29, 19.38], [-6.98, 1.65, 19.38], [-6.98, 3.29, 21.71], [0.0, 1.65, 21.71], [-6.98, 0.0, 21.71], [0.0, 4.94, 21.71], [0.0, 0.0, 24.04], [-6.98, 4.94, 24.04], [0.0, 3.29, 24.04], [-6.98, 1.65, 24.04], [-7.03, 3.28, 26.34], [-0.08, 1.44, 26.35], [-6.97, 0.09, 26.47], [-9.26, 5.01, 26.35], [-0.64, 6.05, 29.27], [-7.05, 4.73, 28.86], [-0.12, 3.07, 28.37], [-6.67, 1.77, 28.72], [-6.37, 5.44, 51.93], [-7.69, 3.87, 52.92], [-7.68, 0.43, 52.91], [-9.19, 5.45, 51.89], [-6.88, 2.16, 51.56], [-1.22, 0.64, 51.31], [-1.22, 3.67, 51.3], [-3.37, 3.88, 50.6], [-3.37, 0.42, 50.6], [-5.68, 3.76, 50.24], [-5.68, 0.54, 50.24], [-0.12, 2.15, 49.87], [-7.09, 5.45, 49.34], [-8.66, 0.4, 48.48], [-8.66, 3.92, 48.48], [-1.1, 5.45, 48.46], [-5.81, 2.15, 48.48], [-2.87, 3.96, 48.37], [-2.87, 0.36, 48.37], [-4.43, 5.44, 47.43], [-2.15, 2.16, 47.14], [-5.79, 0.63, 46.71], [-5.79, 3.67, 46.71], [-8.1, 3.81, 46.2], [-8.1, 0.5, 46.19], [-1.1, 3.68, 45.68], [-1.1, 0.64, 45.68], [-4.74, 2.16, 45.24], [-2.47, 5.45, 44.97], [-3.99, 0.37, 43.95], [-3.98, 3.95, 43.96], [-5.77, 5.45, 43.93], [-1.12, 2.16, 43.93], [-7.56, 3.95, 43.91], [-7.56, 0.36, 43.91], [-9.08, 5.44, 42.9], [-6.81, 2.16, 42.62], [-1.14, 0.63, 42.18], [-1.13, 3.67, 42.18], [-3.44, 3.81, 41.67], [-3.45, 0.5, 41.67], [-5.75, 3.68, 41.15], [-5.76, 0.64, 41.15], [-0.09, 2.16, 40.72], [-7.12, 5.45, 40.44], [-8.64, 0.37, 39.43], [-8.64, 3.95, 39.43], [-1.12, 5.45, 39.41], [-5.78, 2.16, 39.4], [-2.9, 3.95, 39.39], [-2.91, 0.36, 39.39], [-4.43, 5.44, 38.38], [-2.15, 2.16, 38.09], [-5.79, 0.63, 37.66], [-5.79, 3.67, 37.66], [-8.1, 3.81, 37.15], [-8.1, 0.5, 37.14], [-1.1, 3.68, 36.63], [-1.1, 0.64, 36.63], [-4.74, 2.16, 36.19], [-2.47, 5.45, 35.97], [-3.97, 0.35, 34.97], [-3.99, 3.98, 34.99], [-5.77, 5.46, 34.86], [-1.12, 2.16, 34.85], [-7.56, 3.95, 34.85], [-7.54, 0.41, 34.84], [-9.06, 5.49, 33.84], [-6.77, 2.2, 33.51], [-1.06, 0.65, 33.05], [-1.21, 3.74, 33.15], [-3.53, 3.78, 32.68], [-3.39, 0.67, 32.75], [-5.72, 3.73, 32.01], [-5.57, 0.68, 32.12], [-9.25, 2.31, 31.82], [-7.06, 5.6, 31.41], [-8.25, 0.75, 30.36], [-8.82, 4.25, 30.55], [-4.57, 2.22, 30.51]], "largest_force_eV_per_A": 0.02}, "notes_on_the_results": {"warnings": ["PdS's bare levels, and so the dipole, are those of its partly filled plane, and may be far from a real surface's. So may the line-up, where the crystals hardly bond.", "In r²SCAN's narrower gaps the two crystals' bands overlap, so charge that passes between them may make the offsets too small.", "The joined cell has rearranged, moving an atom of Li in Li₂AgSb by 2.5 Å and an atom of Pd in PdS by 1.2 Å, and another search could end elsewhere.", "The crystals have begun to react or mix, and the values include that. These atoms have lost at least half of their shortest bonds to their own crystal, and are bonded to the other: 1 Li of Li₂AgSb (from Sb to S)."]}, "run_times": ["structure search with the learned potential PET-MAD and D3 (160 atoms): 435 s on 16 vCPUs (AMD EPYC).", "r²SCAN+rVV10 potentials and edges of a bulk crystal in our DFT code, 2 runs (4 to 16 atoms): 6 to 8 s each on 16 vCPUs (AMD EPYC, Intel Xeon).", "HSE06 band edges of a bulk crystal in our DFT code, 2 runs (4 to 16 atoms): 9 to 10 s each on 16 vCPUs (AMD EPYC).", "r²SCAN+rVV10 relaxation of a slab in our DFT code, 3 runs (80 to 160 atoms): 165 to 953 s each on 16 vCPUs (AMD EPYC, Intel Xeon).", "r²SCAN+rVV10 single point of a slab in our DFT code, 3 runs (80 to 160 atoms): 36 to 228 s each on 16 vCPUs (AMD EPYC)."]}